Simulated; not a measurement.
{"property": "segregation of a dopant, solute or vacancy to a planar fault", "host": "GaAs", "host_structure": "zinc-blende", "fault": "antiphase boundary on (1 1 0)", "guest": "Si on a site of As, at a charge of −1", "series": ["Guests on sites of As at the antiphase boundary on (1 1 0) in zinc-blende GaAs"], "definition": "A segregation energy is that of the cell with the guest at a site, less that with it at the reference, 9.1 Å from the fault's middle. A negative one means that the fault binds the guest. The two elements change places across the boundary, so that as built like atoms bond, as many of each. As the clean fault relaxed, its two sides moved 0.3 Å sideways from the ideal structure's. The cell has a uniform background of opposite charge, and no free carriers. The record is for this charge alone, which needn't be the stable one.", "method": "r²SCAN in VASP 6.6.1, with plane waves and PAW, in a fixed periodic cell of 216 sites, in which the faults lie 18 Å apart and the guest 11.3 Å from its images. The learned potential PET-MAD, which knows no charge, relaxed 20 starts, with the guest or its neighbours pushed off each site. r²SCAN relaxed every atom, from each ideal site, shaken and without symmetry. It took the PAW files As, Ga and Si, and our own optimiser moved the atoms. Any Bader charges are critic2's, on VASP's grid, and any moments are within the PAW spheres. The plane waves had a cutoff of 350 eV, with Gaussian smearing of 0.01 eV, and energies are taken to zero width. The k-mesh was 2×2×1, shifted off Γ. Each final structure was run with and without spin, unless it had closed shells and a gap of over 0.4 eV, and the lower state kept. HSE06 and PBEsol repeated the main sites as single points on r²SCAN's structures, at 350 and 350 eV. The structures were scaled by 1.002 for PBEsol, which brings the pure host to that functional's own volume. HSE06 began from r²SCAN's spin, at the one k-point (¼, ¼, ¼) and with a coarser grid for the orbitals, and its energies add r²SCAN's change from those to its own mesh and grid. There is no spin–orbit coupling, and no vibration or temperature. Neighbours are listed out to 3.00 Å, or to 1.22 times the nearest one's distance if that is more. The clean fault's and the perfect crystal's values are from smaller cells, with their own meshes and cutoffs. VASP's warning BRMIX is harmless where it comes from starting a charged cell with neutral atoms' densities.", "known_errors": "No segregation energy has been checked against a measurement. Wider or longer cells moved ten guests' energies by 0.003 eV (3%) on average, and at most by 0.019. A search with about three times the starts, and harder shakes, changed one of 32 cases drawn at random by over 0.01 eV: an interstitial H, by 0.08. None of those guests had a lone pair. Any checks and tests that are quoted were made in another program, our DFT code, on like cells. On 33 cases in semiconductors, the two programs' segregation energies differed on average by 0.005 eV (2%) in r²SCAN and 0.004 (2%) in HSE06, and at most by 0.04 of 1.5 eV.", "segregation_energy_on_the_site_nearest_the_fault's_middle_eV": {"r2SCAN": -0.417, "HSE06": -0.421, "PBEsol": -0.374}, "agreement": "The methods agree on the sign. They span 0.047, or 12% of their mean size.", "sites": [{"height_ang": -1.05, "segregation_energy_eV": {"r2SCAN": -0.417, "HSE06": -0.421, "PBEsol": -0.374}, "r2SCAN": {"without_the_guest": {"neighbours_ang": "1 As at 2.452, 2 Ga at 2.480, 1 Ga at 2.487"}, "neighbours_ang": "1 As at 2.385, 2 Ga at 2.391, 1 Ga at 2.400", "move_off_the_site_ang": 0.04, "bader_charge_e": 0.2, "gap_on_a_mesh_that_misses_the_band_edges_eV": 1.08}}, {"height_ang": -3.04, "segregation_energy_eV": {"r2SCAN": 0.045, "HSE06": 0.046, "PBEsol": 0.039}, "r2SCAN": {"without_the_guest": {"neighbours_ang": "1 Ga at 2.446, 2 Ga at 2.452, 1 Ga at 2.460"}, "neighbours_ang": "1 Ga at 2.369, 3 Ga at 2.375", "move_off_the_site_ang": 0.01, "bader_charge_e": -0.1, "gap_on_a_mesh_that_misses_the_band_edges_eV": 1.13}}, {"height_ang": -5.02, "segregation_energy_eV": {"r2SCAN": -0.012}, "r2SCAN": {"without_the_guest": {"neighbours_ang": "2 Ga at 2.456, 2 Ga at 2.465"}, "neighbours_ang": "2 Ga at 2.375, 2 Ga at 2.386", "move_off_the_site_ang": 0.0, "bader_charge_e": -0.1, "gap_on_a_mesh_that_misses_the_band_edges_eV": 1.19}}, {"height_ang": -7.05, "segregation_energy_eV": {"r2SCAN": 0.017}, "r2SCAN": {"without_the_guest": {"neighbours_ang": "4 Ga at 2.453"}, "neighbours_ang": "4 Ga at 2.373", "move_off_the_site_ang": 0.0, "bader_charge_e": -0.1, "gap_on_a_mesh_that_misses_the_band_edges_eV": 1.24}}, {"height_ang": 9.05, "role": "the reference", "stands_at_eV": 0.0, "r2SCAN": {"without_the_guest": {"neighbours_ang": "2 Ga at 2.456, 2 Ga at 2.461"}, "neighbours_ang": "2 Ga at 2.375, 2 Ga at 2.382", "move_off_the_site_ang": 0.0, "bader_charge_e": -0.1, "gap_on_a_mesh_that_misses_the_band_edges_eV": 1.28}}], "clean_fault_r2SCAN": {"energy_mJ_per_m2": 497, "expansion_along_the_normal_ang": 0.044, "volume_for_each_site_ang3": 22.86}, "perfect_crystal_r2SCAN": {"space_group": "F-43m (216)", "unstrained_cell_to_which_the_indices_refer": {"a_ang": 5.672, "b_ang": 5.672, "c_ang": 5.672, "alpha": 90.0, "beta": 90.0, "gamma": 90.0}, "bulk_modulus_at_fixed_shape_and_sites_GPa": 74, "unstrained_gap_on_its_own_denser_mesh_eV": 0.98}, "structures_r2SCAN": {"about": "The atoms are those nearest the guest, in Å from it, with z along the fault's normal.", "cell_ang": [[0.0, 11.344, 0.0], [-12.032, 0.0, 0.0], [0.0, 0.0, 36.183]], "at_a_height_of_-1.05_ang": ["Si 0.000 0.000 0.000", "As 0.000 1.232 2.042", "Ga -1.929 -1.410 0.060", "Ga 1.930 -1.410 0.059", "Ga 0.000 1.456 -1.908", "Ga -1.982 2.693 1.963", "Ga 1.981 2.694 1.962", "As -2.010 -2.754 -2.014", "As 2.011 -2.754 -2.014", "As 0.000 0.083 -3.986", "As 4.002 -0.030 -0.035", "As -4.001 -0.030 -0.035", "Ga 0.001 -0.250 4.011", "Ga -2.018 -2.960 1.913", "Ga 2.019 -2.959 1.913", "As -1.991 2.914 -2.035", "As 1.992 2.914 -2.035"], "at_the_reference": ["Si 0.000 0.000 0.000", "Ga 1.939 1.370 0.001", "Ga -1.940 1.370 0.000", "Ga -0.001 -1.379 -1.942", "Ga -0.001 -1.379 1.942", "As 4.002 0.012 0.001", "As -4.003 0.012 0.001", "As 2.013 2.837 -1.985", "As -2.014 2.836 -1.986", "As -2.014 2.836 1.987", "As 1.992 -2.839 -2.005", "As 2.012 2.837 1.987", "As -1.995 -2.839 -2.005", "As 1.992 -2.838 2.007", "As -1.995 -2.838 2.007", "As -0.001 -0.012 -4.017", "As -0.001 -0.012 4.018"]}, "run_times": ["r²SCAN relaxation of the perfect crystal, in VASP (2 atoms): 119 s on 16 vCPUs (AMD EPYC).", "a search of a boundary's structures on the learned potential PET-MAD (36 atoms): 44 s on 16 vCPUs (AMD EPYC).", "r²SCAN relaxation of a fault, with single points of it and of the perfect crystal, in VASP (36 atoms): 2,932 s on 32 vCPUs (AMD EPYC).", "a search of a guest's sites and forms on the learned potential PET-MAD (216 atoms): 95 s on 16 vCPUs (AMD EPYC).", "r²SCAN runs of the wide cell without a guest, in VASP, 2 runs (216 atoms): 585 to 3,442 s each on 32 vCPUs (AMD EPYC, Intel Xeon).", "r²SCAN relaxation and single point of a guest at one site, in VASP, 5 runs (216 atoms): 1,864 to 2,738 s each on 32 vCPUs (AMD EPYC, Intel Xeon).", "HSE06 single points on r²SCAN's structures, in VASP, 3 runs (216 atoms): 3,025 to 10,427 s each on 32 vCPUs (AMD EPYC).", "PBEsol search for the perfect crystal's volume, in VASP (2 atoms): 22 s on 16 vCPUs (Intel Xeon).", "PBEsol single points on r²SCAN's structures, in VASP, 3 runs (216 atoms): 215 to 250 s each on 32 vCPUs (AMD EPYC, Intel Xeon)."]}